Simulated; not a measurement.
{"reaction": "Ta(CH3O)(CH3)2Cl2 + CH3OH → Ta(CH3O)2(CH3)Cl2 + CH4", "what": "Protolysis in the gas: the CH3O of CH3OH takes the place of CH3 on Ta, and that leaves with its H.", "about": "One reaction of two uncharged molecules in the gas. The first is a precursor for atomic layer or chemical vapour deposition, a fragment of one or the product of its earlier exchanges, and the other a co-reactant, etchant, by-product or radical that it may meet. Such reactions run where doses overlap, and are only analogues of those on a surface. The reaction was listed by rule, so the same pair may react faster in another way, and its molecules may never have been made. Each is taken as a monomer, though some, such as BH3 and many of Al's, dimerise. Formulas show which atoms are joined, and no multiple bonds.", "method": {"program": "PySCF 2.15.1, in Gaussian basis sets with density fitting. Elements beyond Kr have scalar-relativistic core potentials, and lighter ones no relativity.", "search": "The learned potential OrbMol-v2 searched each molecule's shapes, conformers and spins. It sought the path from random guesses with the bonds half made, and by drawing the free molecules together, and followed each saddle down on both sides. Isomers of one complex are taken to interconvert freely.", "structures": "The lowest few forms of each molecule and the lowest path's saddles were relaxed in ωB97X-D3(BJ), in def2-TZVP with def2-SVP on C and H. So were that path's intermediates, and the reactants' complex and the deepest one where the potential binds them by over 34 kJ/mol, in one whole spin. That functional also gave the harmonic vibrations (by finite differences), the dipoles, the Mayer bond orders and the Hirshfeld charges, whose free atoms are spherical, spin-restricted Hartree–Fock ones.", "energies": "Single points on those structures in def2-TZVPD, with no counterpoise correction. ωB97M-V is the main method, and each molecule has the spin that is lowest in it. Open shells are unrestricted, and so is a singlet saddle, pair's complex or molecule with a partly filled d shell, where ωB97X-D3(BJ) finds that lower. Those states were tested for stability only in that functional, from which the others start. The d⁰ molecules of Cr, Ru and Os were tested too, unless a doubt says otherwise, but are taken as open shells only where all four functionals prefer that by 8 kJ/mol or more, since exact exchange favours it. Other singlet molecules are restricted and untested. r²SCAN has no exact exchange, and usually puts barriers too low. Spin–orbit coupling is left out, but for the levels of free O, OH and halogen atoms, which are from separate first-order PBE0 runs in our DFT code.", "CCSD(T)": "On restricted Hartree–Fock orbitals with a frozen core, in def2-TZVPP, plus MP2's change on going to def2-QZVPP. It isn't extrapolated to a complete basis. Transition metals' outer s and p shells, and the d shells of Ga to Br and In to I, are correlated in these valence bases with no counterpoise correction, which overbinds their saddles and complexes (by up to 26 kJ/mol, or 39%, in a few tests in MP2).", "thermal_terms": "Ideal gases at 1 bar, of rigid rotors with unscaled harmonic vibrations, each in one conformer. The entropy of modes under about 100 cm⁻¹ is damped by Grimme's formula. All the methods share these terms.", "rates": "Transition-state theory from the free reactants over each saddle, with Eckart's tunnelling. That is in series with their meeting, as hard spheres 5 Å across, and with the products' parting, by detailed balance with such a meeting (or for a single product, with its falling apart at kT/h). They're forward rates, in the limit of high pressure, with any complex in a steady state. An error of 10 kJ/mol changes one eightfold at 300 °C. The shared entropies' error can be tenfold too, and isn't in the spread."}, "known_errors": ["Against measurements on small molecules, ωB97M-V missed three of our five marks. Its reaction enthalpies are off by 7 kJ/mol on average (8%) in 27 cases with no transition metal, which passed, and by 20 (24%) in 14 with one, which missed. Its 16 rates of abstraction are off threefold on average, which passed. Its 12 other rates are off twentyfold, and their changes between like cases by 106%, which missed. The worst are its only two of transition metals: Ti(NMe2)4 with NH3 is ten million times too slow, for no known reason, and Fe(CO)4 with H2, which changes spin, 20,000 times too fast. Its 20 activation energies are off by 7 kJ/mol (42%), which missed. In that order CCSD(T), which lacks that Ti case, is off by 6%, 16%, elevenfold, eightfold and 21%. Four more cases have no calculated rate. Nearly all the rates are of silanes and germanes, and none is of Mo, W, Ru, Rh or Ir, nor of an exchange between centres, a silylation, an addition to an oxo or a transfer of O.", "In 47 random cases with a rate, most of them small, a separate search from other random starts gave one over ten times higher in 1 (2%), by 300,000 times, and over ten times lower in 2.", "DFT refines only the potential's lowest saddle for a stage, unless that fails. "], "molecules": {"Ta(CH3O)(CH3)2Cl2": {"spin": "singlet", "reacting_bonds": ["Ta–C 2.15 Å, order 1.08"], "charges_e": ["Ta +0.69"], "dipole_D": 4.8, "symmetry_number": 1}, "CH3OH": {"spin": "singlet", "reacting_bonds": ["H–O 0.96 Å, order 0.98"], "dipole_D": 1.78, "symmetry_number": 1}, "Ta(CH3O)2(CH3)Cl2": {"spin": "singlet", "reacting_bonds": ["Ta–O 1.87 Å, order 1.19"], "charges_e": ["Ta +0.71"], "dipole_D": 1.56, "symmetry_number": 1}, "CH4": {"spin": "singlet", "reacting_bonds": ["H–C 1.10 Å, order 1.00"], "dipole_D": 0.0, "symmetry_number": 12}}, "reaction_enthalpy_at_298_K_kJ_mol": {"ωB97M-V": -167.5, "PW6B95-D3(BJ)": -171.9, "PBE0-D3(BJ)": -163.9, "r²SCAN-D4": -175.6, "CCSD(T)": -169.3, "range": "11.7 kJ/mol, 7% of their mean size", "signs": "agree"}, "of_which_zero_point_kJ_mol": 0.2, "reaction_entropy_at_298_K_J_mol_K": -34.7, "ωB97M-V_reaction_free_energy_at_1_bar_kJ_mol": {"100 °C": -154.3, "200 °C": -150.4, "300 °C": -146.4, "400 °C": -142.2}, "paths": [{"whole_spin": "singlet", "tries": 176, "path": "The lowest found. A lower one may exist.", "stages": [{"saddle_between": "the reactants' complex and the products' complex, by descents on the potential, whose saddle is like this one", "imaginary_mode_cm-1": "1336i", "enthalpy_over_the_free_reactants_at_298_K_kJ_mol": {"ωB97M-V": 12.1, "PW6B95-D3(BJ)": 16.9, "PBE0-D3(BJ)": 12.1, "r²SCAN-D4": 3.0, "range": "13.9 kJ/mol, 126% of their mean size", "signs": "agree"}, "of_which_zero_point_kJ_mol": -1.6, "entropy_at_298_K_J_mol_K": -190.1, "parting": ["Ta–C 2.38 Å, order 0.68", "H–O 1.18 Å, order 0.47"], "forming": ["Ta–O 2.10 Å, order 0.59", "H–C 1.45 Å, order 0.37"], "other_bonds_between_the_two": ["Ta–H 2.06 Å, order 0.14"], "charge_on_the_first_reactants_atoms_e": -0.03, "structure_Å": "Ta 0.00 0.00 0.00; C 0.71 0.61 -2.19; H 1.57 0.10 -2.65; H -0.19 0.04 -2.49; H 0.56 1.60 -2.64; C 1.27 -1.65 -0.58; H 1.12 -2.41 0.21; H 1.01 -2.10 -1.54; H 2.33 -1.37 -0.59; C -2.93 -1.15 -0.30; H -3.17 -1.87 -1.10; H -3.39 -0.18 -0.53; H -3.32 -1.53 0.66; O -1.54 -0.99 -0.21; Cl 0.20 -0.17 2.30; Cl -1.35 1.94 -0.42; C 1.75 2.62 0.73; H 1.61 2.50 1.82; H 2.76 3.01 0.53; H 0.99 3.32 0.35; O 1.61 1.34 0.12; H 1.33 1.20 -1.02"}], "lowest_complexes_found": [{"what": "the reactants' complex", "enthalpy_over_the_free_reactants_at_298_K_kJ_mol": {"ωB97M-V": -42.8, "PW6B95-D3(BJ)": -30.6, "PBE0-D3(BJ)": -27.5, "r²SCAN-D4": -29.9, "range": "15.3 kJ/mol, 47% of their mean size", "signs": "agree"}, "entropy_at_298_K_J_mol_K": -167.2, "parting": ["Ta–C 2.21 Å, order 0.97", "H–O 0.97 Å, order 0.93"], "forming": ["Ta–O 2.30 Å, order 0.36", "H–C 2.32 Å, order 0.00"], "charge_on_the_first_reactants_atoms_e": -0.21}]}], "rates": {"°C": [100, 200, 300, 400], "log10_rate_constant_cm3_per_molecule_and_s": {"ωB97M-V": [-17.6, -17.2, -16.8, -16.5], "PW6B95-D3(BJ)": [-18.2, -17.7, -17.2, -16.9], "PBE0-D3(BJ)": [-17.6, -17.2, -16.8, -16.5], "r²SCAN-D4": [-16.5, -16.2, -16.0, -15.9], "range": [1.7, 1.5, 1.2, 1.0]}, "ωB97M-V_log10_chance_per_collision": [-8.2, -7.8, -7.5, -7.3], "ωB97M-V_limited_at_300_°C_by": "a saddle", "ωB97M-V_tunnelling_factor_at_the_highest_saddle": [2.7, 1.8, 1.5, 1.4]}, "run_times": ["search over shapes, conformers and spins, with the learned potential OrbMol-v2, 4 runs (5 to 17 atoms): 9 to 81 s each on 4 vCPUs (AMD EPYC, Intel Xeon).", "ωB97X-D3(BJ) relaxations and vibrations, and single points in four functionals, in PySCF, 2 runs (16 to 17 atoms): 1,225 to 2,578 s each on 8 vCPUs (AMD EPYC, Intel Xeon).", "ωB97X-D3(BJ) relaxations and vibrations, and single points in four functionals, in PySCF, 2 runs (5 to 6 atoms): 15 to 31 s each on 4 vCPUs (AMD EPYC).", "search for a reaction's path, with the learned potential OrbMol-v2, 2 runs (22 atoms): 539 to 769 s each on 16 vCPUs (AMD EPYC, Intel Xeon).", "ωB97X-D3(BJ) saddle search and vibrations, and single points in four functionals, in PySCF (22 atoms): 4,405 s on 16 vCPUs (Intel Xeon).", "ωB97X-D3(BJ) relaxation of a complex, its vibrations, and single points in four functionals, in PySCF (22 atoms): 1,376 s on 16 vCPUs (AMD EPYC).", "CCSD(T) in a triple-zeta basis, and MP2 in that and a quadruple-zeta one, in PySCF, 2 runs (16 to 17 atoms): 2,627 to 5,681 s each on 32 vCPUs (AMD EPYC).", "CCSD(T) in a triple-zeta basis, and MP2 in that and a quadruple-zeta one, in PySCF, 2 runs (5 to 6 atoms): 7 to 21 s each on 4 vCPUs (AMD EPYC)."]}